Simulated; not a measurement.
{"series": "Nb clusters on bare NiSi(010), in the setting Pnma, whose b is the shortest axis", "what_changes": "the number of atoms", "about": "These values are gathered from the members' own records, and the series may have further members that aren't given here. A pair of members is compared in the methods that have both. The methods disagree on it if two put it in opposite orders, each by more than any stated margin, and it's otherwise too close to tell if one is within that margin. Signs are counted likewise. A percentage is null where the mean size is within the margin. Agreement between methods doesn't show that they're right.", "quantities": [{"quantity": "energy per atom over the bulk metal, in eV", "methods_and_checks": ["Slab DFT in our DFT code, on the lowest flat and heaped clusters that a search with learned potentials and DFT found. Each semilocal method relaxed those, and any hybrid's or VASP's values are single points. A positive binding is a gain. One that breaks or much stretches a bond of the slab counts as reacted, and is used only where no other was found, or where most clusters react. A cluster is heaped if an atom sits on top of others, or stands over 1.2 Å above one and clearly further from the slab, so an upright one counts. Any other is called flat, and can be tilted, puckered or even three-dimensional. Either may be a saddle. This method missed our own marks against measurements. In r²SCAN+rVV10, dimers' binding on metals had a median error of 47% (0.09 eV; always guessing the measured median gives 34%), too strong in 6 of 14, with the right sign in 10 of 11 changes over 0.1 eV. Lone atoms' binding, nearly all on metals, had a median error of 26% (0.53 eV; always guessing the measured median gives 15%), too strong in 21 of 26, with the right sign in 48 of 62 changes over 0.1 eV. Whether the flat cluster of six is the lower gave the observed wetting in 50 of 59 pairs, and wrongly said 'wets' in 9 and 'does not wet' in 0, while guessing that metals alone are wetted gets 50. No nitride, silica or passivated face was among these. The search can miss a form's lowest cluster, and the slab, its mesh or a sheet's cell can be too small. A search of twice the effort from another seed, on 25 random pairs whose surface mostly stays intact, ended over 0.1 eV lower for 8 of 129 structures and as much higher for 1 (by at most 1.2 eV, or 11% of that one's binding against free atoms). It found 6 forms that the first hadn't, and missed 3. With a denser mesh (and a metal one layer thicker) or a wider sheet, the binding per atom of 12 clusters of four against free atoms moved by at most 0.09 eV (2%). Heaped less flat moved by at most 0.11 eV (10% of its mean size), but for one case whose new search missed the lowest heap, by 2.0 eV."], "members": [{"member": "2 atoms", "note": "The surface reacts, and a lower structure may well have been missed.", "r²SCAN+rVV10": 0.05, "RPBE": 0.25}, {"member": "3 atoms", "note": "The surface reacts, and a lower structure may well have been missed.", "r²SCAN+rVV10": -0.23, "RPBE": -0.23}], "agreement": {"margin": 0.04, "RPBE against r²SCAN+rVV10": {"on_each_member's_sign": {"agree": 2, "disagree": 0}, "on_each_pair's_order": {"agree": 1, "disagree": 0}, "mean_difference": 0.1, "mean_absolute_difference_as_percent_of_the_mean_size": 71.4, "mean_absolute_difference_in_changes_between_members_as_percent_of_their_mean_size": 71.4}}}]}